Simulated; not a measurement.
{"formula": "AgSb2", "space_group": "P2_1/c", "property": "Bader charges", "method": {"name": "r²SCAN+rVV10, with Bader's analysis of the density", "program": "our DFT code", "known_error": "In our tests on over 100 crystals, our DFT code's and VASP's mean charges of an element differed by 0.01 e in the median, and by about 0.3 e at most, in perchlorates, where our DFT code's match a calculation with all the electrons."}, "notes": ["Sites are numbered by element in the order of the structure's list, and are given only where an element's atoms differ by 0.05 e or more.", "A Bader charge is not an oxidation state: in a salt it's usually smaller, and in an alloy it also counts how the atoms share the space.", "Our own script averages the atoms' charges, and gives any maximum of the density on a bond between two like atoms of a non-metal or metalloid to those atoms.", "The values leave out spin–orbit coupling.", "The remaining notes are on the crystal's structure and ground state.", "Without spin–orbit coupling, a narrow gap in r²SCAN+rVV10 of a compound of Sb, Te, Hg or Tl can be too wide as well as too narrow."], "caution": "The crystal's structure or ground state is in some doubt; see the notes after the results.", "structure": {"cell": {"a": 6.897, "b": 5.956, "c": 9.234, "beta": 112.36}, "sites": [["Ag", "4e", 0.1472, -0.0005, 0.4298], ["Sb", "4e", 0.2203, 0.2164, 0.1953], ["Sb", "4e", 0.3973, 0.6355, 0.575]], "relaxed_in": "r²SCAN+rVV10", "starting_structure": "a guess, made by putting other elements into another crystal's structure, and relaxing or resizing it with learned potentials"}, "values": {"mean_charges_e": {"Ag": -0.03, "Sb": 0.02}, "charges_of_unlike_sites_e": {"Sb1": -0.03, "Sb2": 0.06}, "mean_basin_volumes_Å3": {"Ag": 24.2, "Sb": 31.7}}, "ground_state": {"method": "r²SCAN+rVV10", "program": "our DFT code", "energy_above_hull_meV_per_atom": 90, "magnetic_order": "none"}, "notes_on_the_results": {"notes": ["The remaining notes are on the crystal's structure and ground state.", "Learned potentials relaxed some other structures of this formula and put them higher, and DFT didn't calculate them, so one may still be lower."]}, "run_times": {"this_property": ["Our DFT code, r²SCAN+rVV10 single point with Bader charges (12 atoms, 120 k-points): 14 s on 16 vCPUs (AMD EPYC)."]}}